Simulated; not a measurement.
{"reaction": "RuCl4 + SiH2Cl2 → Ru(SiHCl2)Cl3 + HCl", "what": "Silylation in the gas: the SiHCl2 of SiH2Cl2 takes the place of Cl on Ru, and that leaves with its H.", "about": "One reaction of two uncharged molecules in the gas. The first is a precursor for atomic layer or chemical vapour deposition, a fragment of one or the product of its earlier exchanges, and the other a co-reactant, etchant, by-product or radical that it may meet. Such reactions run where doses overlap, and are only analogues of those on a surface. The reaction was listed by rule, so the same pair may react faster in another way, and its molecules may never have been made. Each is taken as a monomer, though some, such as BH3 and many of Al's, dimerise. Formulas show which atoms are joined, and no multiple bonds.", "method": {"program": "PySCF 2.15.1, in Gaussian basis sets with density fitting. Elements beyond Kr have scalar-relativistic core potentials, and lighter ones no relativity.", "search": "The learned potential OrbMol-v2 searched each molecule's shapes, conformers and spins. It sought the path from random guesses with the bonds half made, and by drawing the free molecules together, and followed each saddle down on both sides. Isomers of one complex are taken to interconvert freely.", "structures": "The lowest few forms of each molecule and the lowest path's saddles were relaxed in ωB97X-D3(BJ), in def2-TZVP with def2-SVP on C and H. So were that path's intermediates, and the reactants' complex and the deepest one where the potential binds them by over 34 kJ/mol, in one whole spin. That functional also gave the harmonic vibrations (by finite differences), the dipoles, the Mayer bond orders and the Hirshfeld charges, whose free atoms are spherical, spin-restricted Hartree–Fock ones.", "energies": "Single points on those structures in def2-TZVPD, with no counterpoise correction. ωB97M-V is the main method, and each molecule has the spin that is lowest in it. Open shells are unrestricted, and so is a singlet saddle, pair's complex or molecule with a partly filled d shell, where ωB97X-D3(BJ) finds that lower. Those states were tested for stability only in that functional, from which the others start. The d⁰ molecules of Cr, Ru and Os were tested too, unless a doubt says otherwise, but are taken as open shells only where all four functionals prefer that by 8 kJ/mol or more, since exact exchange favours it. Other singlet molecules are restricted and untested. r²SCAN has no exact exchange, and usually puts barriers too low. Spin–orbit coupling is left out, but for the levels of free O, OH and halogen atoms, which are from separate first-order PBE0 runs in our DFT code.", "CCSD(T)": "On restricted Hartree–Fock orbitals with a frozen core, in def2-TZVPP, plus MP2's change on going to def2-QZVPP. It isn't extrapolated to a complete basis. Transition metals' outer s and p shells, and the d shells of Ga to Br and In to I, are correlated in these valence bases with no counterpoise correction, which overbinds their saddles and complexes (by up to 26 kJ/mol, or 39%, in a few tests in MP2).", "thermal_terms": "Ideal gases at 1 bar, of rigid rotors with unscaled harmonic vibrations, each in one conformer. The entropy of modes under about 100 cm⁻¹ is damped by Grimme's formula. All the methods share these terms.", "rates": "Transition-state theory from the free reactants over each saddle, with Eckart's tunnelling. That is in series with their meeting, as hard spheres 5 Å across, and with the products' parting, by detailed balance with such a meeting (or for a single product, with its falling apart at kT/h). They're forward rates, in the limit of high pressure, with any complex in a steady state. An error of 10 kJ/mol changes one eightfold at 300 °C. The shared entropies' error can be tenfold too, and isn't in the spread."}, "known_errors": ["Against measurements on small molecules, ωB97M-V missed three of our five marks. Its reaction enthalpies are off by 7 kJ/mol on average (8%) in 27 cases with no transition metal, which passed, and by 20 (24%) in 14 with one, which missed. Its 16 rates of abstraction are off threefold on average, which passed. Its 12 other rates are off twentyfold, and their changes between like cases by 106%, which missed. The worst are its only two of transition metals: Ti(NMe2)4 with NH3 is ten million times too slow, for no known reason, and Fe(CO)4 with H2, which changes spin, 20,000 times too fast. Its 20 activation energies are off by 7 kJ/mol (42%), which missed. In that order CCSD(T), which lacks that Ti case, is off by 6%, 16%, elevenfold, eightfold and 21%. Four more cases have no calculated rate. Nearly all the rates are of silanes and germanes, and none is of Mo, W, Ru, Rh or Ir, nor of an exchange between centres, a silylation, an addition to an oxo or a transfer of O.", "In 47 random cases with a rate, most of them small, a separate search from other random starts gave one over ten times higher in 1 (2%), by 300,000 times, and over ten times lower in 2.", "DFT refines only the potential's lowest saddle for a stage, unless that fails. "], "molecules": {"RuCl4": {"spin": "singlet", "other_spins_over_it_kJ_mol": {"quintet": {"ωB97M-V": 25.2, "PW6B95-D3(BJ)": 20.9, "PBE0-D3(BJ)": 6.1, "r²SCAN-D4": -11.8}, "triplet": {"ωB97M-V": 33.0, "PW6B95-D3(BJ)": 28.4, "PBE0-D3(BJ)": 22.0, "r²SCAN-D4": 18.0}}, "reacting_bonds": ["Ru–Cl 2.16 Å, order 1.10"], "charges_e": ["Ru +0.51"], "dipole_D": 0.01, "symmetry_number": 12}, "SiH2Cl2": {"spin": "singlet", "reacting_bonds": ["H–Si 1.47 Å, order 0.94"], "dipole_D": 1.23, "symmetry_number": 2}, "Ru(SiHCl2)Cl3": {"spin": "triplet", "other_spins_over_it_kJ_mol": {"singlet": {"ωB97M-V": 3.1, "PW6B95-D3(BJ)": 1.0, "PBE0-D3(BJ)": 4.4, "r²SCAN-D4": 2.3}}, "reacting_bonds": ["Ru–Si 2.33 Å, order 0.95"], "charges_e": ["Ru +0.42"], "dipole_D": 0.97, "symmetry_number": 1}, "HCl": {"spin": "singlet", "reacting_bonds": ["H–Cl 1.28 Å, order 0.99"], "dipole_D": 1.26, "symmetry_number": 1}}, "reaction_enthalpy_at_298_K_kJ_mol": {"ωB97M-V": -51.5, "PW6B95-D3(BJ)": -46.7, "PBE0-D3(BJ)": -56.2, "r²SCAN-D4": -41.7, "CCSD(T)": -56.1, "range": "14.5 kJ/mol, 29% of their mean size", "signs": "agree"}, "of_which_zero_point_kJ_mol": -4.2, "reaction_entropy_at_298_K_J_mol_K": 3.4, "ωB97M-V_reaction_free_energy_at_1_bar_kJ_mol": {"100 °C": -52.4, "200 °C": -52.3, "300 °C": -52.2, "400 °C": -52.2}, "paths": [{"whole_spin": "singlet", "tries": 216, "path": "The lowest found. A lower one may exist.", "stages": [{"saddle_between": "the reactants' complex and the products' complex, by descents in DFT", "imaginary_mode_cm-1": "664i", "enthalpy_over_the_free_reactants_at_298_K_kJ_mol": {"ωB97M-V": 83.1, "PW6B95-D3(BJ)": 75.9, "PBE0-D3(BJ)": 69.3, "r²SCAN-D4": 63.0, "CCSD(T)": 59.8, "range": "23.3 kJ/mol, 33% of their mean size", "signs": "agree"}, "of_which_zero_point_kJ_mol": -1.6, "entropy_at_298_K_J_mol_K": -167.4, "parting": ["Ru–Cl 2.40 Å, order 0.82", "H–Si 1.96 Å, order 0.21"], "forming": ["Ru–Si 2.37 Å, order 0.75", "H–Cl 1.84 Å, order 0.18"], "other_bonds_between_the_two": ["Ru–Cl 2.67 Å, order 0.32", "Ru–H 1.60 Å, order 0.55", "Cl–Si 2.86 Å, order 0.14"], "charge_on_the_first_reactants_atoms_e": -0.26, "structure_Å": "Ru 0.00 0.00 0.00; Cl 0.74 0.95 1.85; Cl -1.92 0.65 -0.99; Cl 2.00 -1.28 0.32; Cl 1.08 1.09 -1.61; Cl -1.54 -1.41 1.66; Si -1.20 -2.02 -0.27; H 0.54 -1.28 -0.80; H -2.38 -2.12 -1.12; Cl -0.27 -3.81 -0.31"}]}, {"whole_spin": "triplet", "tries": 240, "path": "The lowest found, which DFT didn't confirm whole, so it has no rate. A lower one may exist.", "stages": [{"no_saddle_in_DFT": "The potential has one between the reactants' complex and the products' complex. DFT converged one from it, but its descents didn't reach those minima.", "electronic_energy_of_the_potentials_saddle_over_the_free_reactants_kJ_mol": {"ωB97M-V": 26.1, "PW6B95-D3(BJ)": 18.3, "PBE0-D3(BJ)": 0.3, "r²SCAN-D4": -9.6, "range": "35.7 kJ/mol, 263% of their mean size", "signs": "differ"}}]}], "rates": {"whole_spin": "singlet", "caution": "Some of these results are doubtful; see the notes after them.", "°C": [100, 200, 300, 400], "log10_rate_constant_cm3_per_molecule_and_s": {"ωB97M-V": [-26.7, -24.1, -22.3, -21.0], "PW6B95-D3(BJ)": [-25.7, -23.3, -21.7, -20.5], "PBE0-D3(BJ)": [-24.7, -22.5, -21.1, -20.0], "r²SCAN-D4": [-23.9, -21.8, -20.5, -19.5], "CCSD(T)": [-23.4, -21.5, -20.2, -19.2], "range": [3.3, 2.6, 2.1, 1.8]}, "ωB97M-V_log10_chance_per_collision": [-17.1, -14.5, -12.8, -11.6], "ωB97M-V_limited_at_300_°C_by": "a saddle", "ωB97M-V_tunnelling_factor_at_the_highest_saddle": [1.3, 1.2, 1.1, 1.1], "notes_on_the_results": {"caution": ["The triplet path has no rate, and may lie lower, so the real rate may be far higher than the one given."]}}, "doubts": ["Some of these results are doubtful; see the notes after them."], "notes_on_the_results": {"doubts": ["RuCl4 is lower as a quintet in r²SCAN-D4 (12 kJ/mol), but every method's values are for the singlet.", "On the potential the singlet saddle's descent towards the reactants stops in a strained form, about 69 kJ/mol over them. The way between the two wasn't sought, so the barrier may be higher.", "The rate is the singlet path's, which the products in their lowest spins can reach only by a change of spin. That crossing wasn't calculated, and can make it far slower, unless they can first form in that spin at little cost.", "The triplet path has no rate, and may lie lower, so the real rate may be far higher than the one given."]}, "run_times": ["search over shapes, conformers and spins, with the learned potential OrbMol-v2, 4 runs (2 to 8 atoms): 10 to 49 s each on 4 vCPUs (AMD EPYC, Intel Xeon).", "ωB97X-D3(BJ) relaxations and vibrations, and single points in four functionals, in PySCF, 2 runs (5 to 8 atoms): 3,400 to 8,238 s each on 16 vCPUs (AMD EPYC, Intel Xeon).", "ωB97X-D3(BJ) relaxations and vibrations, and single points in four functionals, in PySCF, 2 runs (2 to 5 atoms): 8 to 66 s each on 4 vCPUs (AMD EPYC).", "search for a reaction's path, with the learned potential OrbMol-v2, 4 runs (10 atoms): 278 to 413 s each on 16 vCPUs (AMD EPYC, Intel Xeon).", "ωB97X-D3(BJ) saddle search and vibrations, and single points in four functionals, in PySCF, 2 runs (10 atoms): 2,322 to 9,738 s each on 16 vCPUs (AMD EPYC).", "CCSD(T) in a triple-zeta basis, and MP2 in that and a quadruple-zeta one, in PySCF, 2 runs (8 to 10 atoms): 3,562 to 5,229 s each on 32 vCPUs (AMD EPYC).", "CCSD(T) in a triple-zeta basis, and MP2 in that and a quadruple-zeta one, in PySCF (5 atoms): 392 s on 8 vCPUs (AMD EPYC).", "CCSD(T) in a triple-zeta basis, and MP2 in that and a quadruple-zeta one, in PySCF, 2 runs (2 to 5 atoms): 4 to 63 s each on 4 vCPUs (AMD EPYC)."]}